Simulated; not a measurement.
{"formula": "Y5Mg4Pt2", "space_group": "Pbam", "property": "orbital make-up of the electronic states", "method": {"name": "r²SCAN, with Löwdin's projections of the states", "program": "our DFT code", "known_error": "In our tests on 61 crystals, our DFT code and VASP agreed within 0.05 eV on a centre and 1 point on a share nine times in ten, but another choice of orbitals often changes a share by 10 to 60% of itself, and typically moves a centre by 0.1 eV, or by 0.3 for an early metal's d and 0.7 for a metal's p."}, "notes": ["Our DFT code projects the states on free atoms' orbitals, made orthogonal by Löwdin's method, and our own script averages over energy, so counts and shares are approximate.", "A shell's centre is the mean energy of the middle 80% of its filled states, over all its element's atoms, and its marks are the means around their 10% and 90% points. Its count includes its share of the bonds, so a formally empty shell has one too.", "Energies are from the Fermi level, and states are counted down to −12 eV, or −17 for Y 4d. A shell may have gaps between its marks, so its centre is a mean and needn't be a level. Weight in a distant band can pull a mark far out, and the centre too.", "Densities of states are of both spins, and are converged to about 5%, except beside narrow peaks and in dips. Those at the Fermi level are averaged over about 0.1 eV, so beside a steep edge they take in its tail.", "The rest of the states lies in shells that aren't named, such as most elements' outer s, or in no orbital, as between the atoms. Most metals' empty p shells aren't projected on, so their neighbours' counts and shares take in part of that weight.", "The d shell of Y is wide enough to take in part of the neighbours' states, so its weight in the filled states and at the Fermi level can be too high.", "These states are calculated without spin–orbit coupling, which would split Pt 5d."], "structure": {"cell": {"a": 8.164, "b": 18.449, "c": 3.671}, "sites": [["Y", "2a", 0, 0, 0], ["Y", "4g", 0.1172, 0.4119, 0], ["Y", "4g", 0.2504, 0.2209, 0], ["Mg", "4h", 0.0652, 0.8495, 0.5], ["Mg", "4h", 0.2065, 0.5677, 0.5], ["Pt", "4h", 0.0284, 0.3018, 0.5]], "relaxed_in": "r²SCAN", "starting_structure": "a guess, made by putting other elements into another crystal's structure, and relaxing or resizing it with learned potentials"}, "values": {"filled_shells": {"Y 4d": {"electrons_per_atom": 2.3, "centre_eV": -1.67, "lower_mark_eV": -4.1, "upper_mark_eV": -0.2}, "Pt 5d": {"electrons_per_atom": 9.0, "centre_eV": -3.6, "lower_mark_eV": -4.2, "upper_mark_eV": -2.7}}, "states_at_the_fermi_level_per_eV_per_atom": 0.88, "mean_states_per_eV_per_atom_in_ranges_from_the_fermi_level": {"−1.5 to 0 eV": 0.62, "−0.3 to 0 eV": 0.76, "0 to 0.3 eV": 0.84, "0 to 1.5 eV": 0.65}, "shares_at_the_fermi_level_percent": {"Y 4d": 66, "Pt 5d": 2, "the rest": 32}, "states_at_the_fermi_level_per_eV_per_atom_of_its_element": {"Y 4d": 1.28, "Pt 5d": 0.12}}, "ground_state": {"method": "r²SCAN", "program": "our DFT code", "energy_above_hull_meV_per_atom": 0, "magnetic_order": "none"}, "notes_on_the_results": {"notes": ["Within 1.5 eV of the Fermi level the density of states, per eV and atom and averaged over about 0.1 eV, is highest (0.89) at +0.05 eV. It stays above half of that from −1.23 to +1.03 eV. Within 1.5 eV of the Fermi level it is lowest (0.38) at the lower end of that range."]}, "run_times": {"this_property": ["Our DFT code, r²SCAN single point with density of states (22 atoms, 150 k-points, 576-point k-mesh for the density of states): 91 s on 16 vCPUs (AMD EPYC)."]}}